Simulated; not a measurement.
{"material": "R-3m YOF(0001) on F-43m ZnS(111)A", "family": "junctions of semiconductors and insulators", "design": {"substrate": "ZnS", "film": "YOF", "fit": 1}, "method": "One abrupt interface between two stoichiometric slabs in vacuum, at 0 K, with the film strained to the substrate. Indices are on the axes of each space group's standard setting. Each crystal was relaxed beforehand in r²SCAN+rVV10 in VASP. The learned potential PET-MAD ranked its faces and endings, and with D3 chose the arrangement, and but for magnetic metals and some other magnets set the film's thinning and inner displacements and each slab's far face, which DFT holds as they are. r²SCAN+rVV10 in our DFT code (PAW, 480 eV, dipole correction) relaxed up to 6 Å on each side of the interface, and the same atoms of each slab alone, for up to three pairs of endings. The values are those of the pair with the highest work of separation less the cost of its two cuts, which is the potential's less what the bare slabs gain in DFT. Band edges are those of the unstrained bulk crystals in HSE06, plus any spin–orbit shift from r²SCAN in VASP, lined up by the atoms' potentials in each slab's middle, and followed to the interface along any field there.", "check_against_measurements": {"summary": "The valence offsets were compared with published measurements on 103 pairs, whatever face was measured, and the conduction offsets on 40, many of them derived from measured gaps. They were 0.91 and 0.93 eV off (root mean square). Half of the valence offsets were within 0.38 eV, but 19 missed by over 1 eV, and the worst by 3.9 eV. Sorted afterwards, those with a face that is said to be made neutral by a partly filled plane, or with a warning of a field, did no better than predicting no change, and those with a gap of over 6 eV were about 1.2 eV off. The work and the dipole are unchecked. About a fifth of the library was added after this comparison: most of its magnets, ordered alloys and semimetals, every crystal of over 24 atoms, and those with Pr, Nd or a noble gas.", "properties": {"valence offset": {"bar": "missed, with a mean error in a change of 0.92 eV, against a bar of 0.35 and 1.76 for predicting no change", "least_change_taken_as_resolved": "0.95 eV"}, "conduction offset": {"bar": "missed, with a mean error in a change of 0.70 eV, against a bar of 0.35 and 1.42 for predicting no change", "least_change_taken_as_resolved": "0.95 eV"}}}, "known_limit": "Our DFT code often warns that a k-mesh, which is shifted off Γ, lacks the crystal's symmetry. For 107 bulk crystals with that warning, the HSE06 gaps were within 0.1 eV of VASP's. Its effect on the slabs is untested.", "warnings": ["Nothing tests how far the two crystals would react in time, or whether this interface could be grown. Other faces, endings or oxygen contents can give very different values."], "caution": "Some of these results are doubtful; see the notes after them.", "substrate": {"formula": "ZnS", "space_group": "F-43m", "lattice_lengths_A": [5.37, 5.37, 5.37], "face": "(111)A", "cells_in_the_ending": 4, "outer_planes_before_relaxing": "Zn₃, S₄ at 0.8 Å", "on_the_relaxed_bare_face": "each element's outermost atom lies at a depth of 0.0 Å for Zn and 0.1 Å for S", "hse06_gap_eV": 3.4, "r2scan_rvv10_gap_without_spin_orbit_coupling_eV": 2.7, "spin_orbit_coupling_included": true, "bare_ionisation_energy_eV": 5.96, "bare_electron_affinity_eV": 2.56}, "film": {"formula": "YOF", "space_group": "R-3m", "lattice_lengths_A": [3.786, 3.786, 18.832], "face": "(0001)", "cells_in_the_ending": 1, "outer_planes_before_relaxing": "F, Y at 1.0 Å, O at 1.6 Å", "on_the_relaxed_bare_face": "each element's outermost atom lies at a depth of 0.0 Å for F, 1.1 Å for Y and 1.6 Å for O", "note": "The lattice lengths are the unstrained crystal's, and the bare levels the strained film's.", "hse06_gap_eV": 6.66, "r2scan_rvv10_gap_without_spin_orbit_coupling_eV": 5.47, "spin_orbit_coupling_included": true, "bare_ionisation_energy_eV": 7.52, "bare_electron_affinity_eV": 0.86}, "fit": "4 cells of YOF(0001) on 4 of ZnS(111)A, with [11-20] along [10-1], in 50.0 Å² and 136 atoms; the film is strained by +0.3% and +0.3% in the plane and −0.2% along its normal", "values": {"valence_offset_eV": -1.9, "conduction_offset_eV": 1.36, "work_of_separation_J_per_m2": 0.7, "shortest_distance_across_A": 2.16, "interface_dipole_eV": -0.34, "alignment": "straddling (type I), with the lower conduction edge in ZnS and the higher valence edge in ZnS"}, "standard_errors": {}, "definitions": {"valence_offset_eV": "The film's valence edge less the substrate's.", "conduction_offset_eV": "The film's conduction edge less the substrate's.", "work_of_separation_J_per_m2": "The energy to part the interface into two relaxed slabs, with the film still strained.", "shortest_distance_across_A": "The shortest distance between an atom of the substrate and one of the film.", "interface_dipole_eV": "How far joining raises the film's levels against the substrate's, from where a common vacuum level puts them."}, "search": ["the learned potential PET-MAD, with D3's dispersion, relaxed 32 placings of 2 pairs of endings, and has a work of separation of 0.78 J/m² for this one", "ZnS(111)A is made neutral by a partly filled outer plane, and ends, before relaxing and in 4 cells of its face, in Zn₃, S₄ at 0.8 Å", "YOF ends, before relaxing and in one cell of its face, in F, Y at 1.0 Å, O at 1.6 Å"], "other_endings": ["in the same DFT with ZnS ending in S, Zn₄ at 2.3 Å, which ranks 0.62 J/m² behind: valence offset −0.42 eV, conduction offset +2.84 eV, dipole +0.17 eV and work of separation 0.27 J/m², with a bare ionisation energy of 6.93 eV for ZnS and Y–S nearest across (its joined cell's furthest atom, of S, moved 2.33 Å; less sure, for a rearranged joined cell and a rearranged bare slab)"], "bonding": "shortest distance across 2.16 Å (F–Zn, the film's atom first); contacts within 1.17 times their covalent radii and 0.7 Å of both atoms' shortest: Y–S 6.0 per nm² at 3.38 Å", "structure": {"cell_A": [[7.595, 0.0, 0.0], [-3.798, 6.577, 0.0], [0.0, 0.0, 56.0]], "symbols": "Zn S S S S Zn Zn Zn Zn S S S S Zn Zn Zn Zn S S S S Zn Zn Zn Zn S S S S Zn Zn Zn Zn S S S S Zn Zn Zn Zn S S S S Zn Zn Zn Zn S S S S Zn Zn Zn Zn S S S S Zn Zn Zn F Y O O Y F F Y O O Y F F Y O O Y F F Y O O Y F F Y O O Y F F Y O O Y F F Y O O Y F F Y O O Y F F Y O O Y F F Y O O Y F F Y O O Y F F Y O O Y F", "substrate_atoms": 64, "positions_from_the_learned_potential_A": [[-0.0, 6.57, 6.78], [0.0, 4.47, 7.61], [1.97, 1.06, 7.6], [3.8, 4.39, 7.52], [5.62, 1.06, 7.59], [2.04, 5.41, 8.5], [3.8, 2.35, 8.5], [-2.04, 5.41, 8.5], [-0.0, 2.19, 8.18], [1.91, 5.48, 10.8], [3.8, 2.2, 10.79], [-1.9, 5.48, 10.8], [-0.0, 2.19, 10.59], [0.0, 0.03, 11.51], [-1.87, 3.27, 11.51], [3.8, 0.0, 11.52], [1.87, 3.28, 11.51], [-0.0, 0.0, 13.84], [-1.9, 3.29, 13.84], [3.8, 0.0, 13.84], [1.9, 3.29, 13.84], [1.9, 1.1, 14.61], [-0.0, 4.38, 14.61], [5.7, 1.1, 14.61], [3.8, 4.38, 14.61], [1.9, 1.1, 16.94], [-0.0, 4.38, 16.94], [5.7, 1.1, 16.94], [3.8, 4.38, 16.94], [3.8, 2.19, 17.71], [1.9, 5.48, 17.71], [-0.0, 2.19, 17.71], [-1.9, 5.48, 17.71], [3.8, 2.19, 20.04], [1.9, 5.48, 20.04], [-0.0, 2.19, 20.04], [-1.9, 5.48, 20.04], [-1.9, 3.29, 20.81], [-0.0, 0.0, 20.81], [1.9, 3.29, 20.81], [3.8, 0.0, 20.81], [-1.9, 3.29, 23.14], [-0.0, 0.0, 23.14], [1.9, 3.29, 23.14], [3.8, 0.0, 23.14], [-0.0, 4.38, 23.91], [1.9, 1.1, 23.91], [3.8, 4.38, 23.91], [5.7, 1.1, 23.91], [0.0, 4.38, 26.25], [1.89, 1.09, 26.22], [3.8, 4.39, 26.22], [5.71, 1.09, 26.22], [1.91, 5.48, 27.05], [3.8, 2.19, 26.94], [-1.91, 5.48, 27.05], [0.0, 2.17, 27.05], [2.04, 5.56, 29.35], [3.8, 2.19, 29.28], [-2.03, 5.55, 29.35], [0.0, 2.02, 29.35], [-1.8, 3.34, 29.59], [0.0, 6.45, 29.59], [1.8, 3.34, 29.59], [3.8, 2.19, 49.22], [5.7, 3.28, 48.16], [3.8, 4.38, 47.59], [-1.89, 3.28, 45.91], [0.0, 4.38, 45.35], [3.8, 2.18, 44.3], [5.7, 1.09, 42.94], [3.8, 2.18, 41.9], [5.7, 3.28, 41.34], [3.8, 2.18, 39.63], [5.7, 3.28, 39.08], [3.8, 4.38, 38.03], [-1.89, 3.28, 36.63], [0.0, 4.37, 35.59], [3.8, 2.18, 35.08], [5.68, 1.1, 33.36], [3.8, 2.18, 32.84], [5.69, 3.27, 31.73], [0.01, 2.19, 49.22], [1.9, 3.28, 48.16], [0.01, 4.38, 47.59], [1.9, 3.28, 45.91], [3.8, 4.38, 45.35], [0.0, 2.18, 44.3], [1.9, 1.09, 42.94], [0.0, 2.18, 41.9], [1.9, 3.28, 41.34], [0.0, 2.18, 39.63], [1.9, 3.28, 39.08], [0.0, 4.38, 38.03], [1.9, 3.28, 36.63], [3.8, 4.38, 35.63], [0.01, 2.17, 35.04], [1.93, 1.1, 33.36], [0.01, 2.15, 32.8], [1.92, 3.27, 31.72], [1.91, 5.48, 49.22], [3.8, 6.57, 48.16], [5.7, 1.09, 47.59], [-3.79, 6.57, 45.91], [1.9, 1.09, 45.35], [1.9, 5.47, 44.3], [3.8, 4.38, 42.94], [1.9, 5.47, 41.9], [3.8, 6.57, 41.34], [1.9, 5.47, 39.63], [3.8, 6.57, 39.08], [5.7, 1.09, 38.03], [3.8, 6.57, 36.64], [1.9, 1.09, 35.63], [1.91, 5.47, 35.04], [3.8, 4.35, 33.36], [1.93, 5.49, 32.8], [-3.79, 6.57, 31.9], [-1.89, 5.48, 49.22], [0.0, 6.57, 48.16], [1.9, 1.09, 47.59], [0.01, 6.57, 45.91], [5.7, 1.09, 45.35], [-1.89, 5.47, 44.3], [0.0, 4.38, 42.94], [-1.89, 5.47, 41.9], [0.0, 6.57, 41.34], [-1.89, 5.47, 39.63], [0.0, 6.57, 39.08], [1.9, 1.09, 38.03], [0.0, 6.56, 36.63], [5.7, 1.09, 35.63], [-1.9, 5.47, 35.04], [0.01, 4.37, 33.32], [-1.92, 5.48, 32.8], [3.8, 0.01, 31.73]], "relaxed_positions_A": [[-0.0, 6.57, 6.78], [0.0, 4.47, 7.61], [1.97, 1.06, 7.6], [3.8, 4.39, 7.52], [5.62, 1.06, 7.59], [2.04, 5.41, 8.5], [3.8, 2.35, 8.5], [-2.04, 5.41, 8.5], [-0.0, 2.19, 8.18], [1.91, 5.48, 10.8], [3.8, 2.2, 10.79], [-1.9, 5.48, 10.8], [-0.0, 2.19, 10.59], [0.0, 0.03, 11.51], [-1.87, 3.27, 11.51], [3.8, 0.0, 11.52], [1.87, 3.28, 11.51], [0.0, 0.0, 13.84], [-1.9, 3.29, 13.84], [3.8, 0.0, 13.84], [1.9, 3.29, 13.84], [1.9, 1.1, 14.61], [0.0, 4.38, 14.61], [5.7, 1.1, 14.61], [3.8, 4.38, 14.61], [1.9, 1.1, 16.94], [0.0, 4.38, 16.94], [5.7, 1.1, 16.94], [3.8, 4.38, 16.94], [3.8, 2.19, 17.71], [1.9, 5.48, 17.71], [0.0, 2.19, 17.71], [-1.9, 5.48, 17.71], [3.8, 2.19, 20.04], [1.9, 5.48, 20.04], [0.0, 2.19, 20.04], [-1.9, 5.48, 20.04], [-1.9, 3.29, 20.81], [0.0, 0.0, 20.81], [1.9, 3.29, 20.81], [3.8, 0.0, 20.81], [-1.9, 3.29, 23.14], [0.0, 0.0, 23.14], [1.9, 3.29, 23.14], [3.8, 0.0, 23.14], [0.0, 4.38, 23.91], [1.9, 1.1, 23.91], [3.8, 4.38, 23.91], [5.7, 1.1, 23.91], [0.0, 4.38, 26.26], [1.89, 1.09, 26.23], [3.8, 4.39, 26.23], [5.7, 1.09, 26.23], [1.91, 5.49, 27.05], [3.8, 2.19, 26.94], [-1.91, 5.49, 27.05], [0.0, 2.18, 27.05], [2.04, 5.56, 29.38], [3.8, 2.19, 29.31], [-2.04, 5.56, 29.38], [0.0, 2.02, 29.38], [-1.79, 3.35, 29.59], [0.0, 6.45, 29.59], [1.79, 3.35, 29.59], [3.8, 2.19, 49.17], [5.7, 3.28, 48.11], [3.8, 4.38, 47.54], [-1.89, 3.28, 45.86], [0.0, 4.38, 45.3], [3.8, 2.19, 44.25], [5.7, 1.09, 42.89], [3.8, 2.19, 41.85], [5.7, 3.28, 41.29], [3.8, 2.19, 39.58], [5.7, 3.28, 39.02], [3.8, 4.38, 37.98], [-1.89, 3.29, 36.62], [0.0, 4.38, 35.55], [3.8, 2.19, 35.05], [5.67, 1.11, 33.34], [3.8, 2.19, 32.8], [5.69, 3.28, 31.74], [0.01, 2.19, 49.17], [1.9, 3.28, 48.11], [0.0, 4.38, 47.54], [1.9, 3.28, 45.86], [3.8, 4.38, 45.3], [0.0, 2.19, 44.25], [1.9, 1.09, 42.89], [0.0, 2.19, 41.85], [1.9, 3.28, 41.29], [0.0, 2.19, 39.58], [1.9, 3.28, 39.02], [0.0, 4.38, 37.98], [1.89, 3.29, 36.62], [3.8, 4.38, 35.58], [0.0, 2.18, 35.01], [1.93, 1.11, 33.34], [0.0, 2.16, 32.76], [1.91, 3.28, 31.74], [1.9, 5.48, 49.17], [3.8, 6.57, 48.11], [5.7, 1.09, 47.54], [-3.79, 6.57, 45.86], [1.9, 1.09, 45.3], [1.9, 5.48, 44.25], [3.8, 4.38, 42.89], [1.9, 5.48, 41.85], [3.8, 6.57, 41.29], [1.9, 5.48, 39.58], [3.8, 6.57, 39.02], [5.7, 1.09, 37.98], [3.8, 6.57, 36.63], [1.9, 1.09, 35.58], [1.91, 5.48, 35.01], [3.8, 4.35, 33.34], [1.93, 5.49, 32.76], [-3.79, 6.57, 31.92], [-1.89, 5.48, 49.17], [0.0, 6.57, 48.11], [1.9, 1.09, 47.54], [0.0, 6.57, 45.86], [5.7, 1.09, 45.3], [-1.9, 5.48, 44.25], [0.0, 4.38, 42.89], [-1.9, 5.48, 41.85], [0.0, 6.57, 41.29], [-1.9, 5.48, 39.58], [0.0, 6.57, 39.02], [1.9, 1.09, 37.98], [0.0, 6.56, 36.62], [5.7, 1.09, 35.58], [-1.9, 5.48, 35.01], [0.0, 4.38, 33.31], [-1.92, 5.49, 32.76], [3.8, 0.0, 31.74]], "largest_force_eV_per_A": 0.075}, "notes_on_the_results": {"warnings": ["ZnS's bare levels, and so the dipole, are those of its partly filled plane, and may be far from a real surface's. So may the line-up, where the crystals hardly bond."]}, "run_times": ["structure search with the learned potential PET-MAD and D3 (136 atoms): 238 s on 16 vCPUs (Intel Xeon).", "r²SCAN+rVV10 potentials and edges of a bulk crystal in our DFT code, 2 runs (2 to 6 atoms): 4 to 11 s each on 16 vCPUs (AMD EPYC).", "HSE06 band edges of a bulk crystal in our DFT code, 2 runs (2 to 6 atoms): 9 s each on 16 vCPUs (AMD EPYC, Intel Xeon).", "r²SCAN+rVV10 relaxation of a slab in our DFT code, 5 runs (64 to 136 atoms): 76 to 826 s each on 16 vCPUs (AMD EPYC).", "r²SCAN+rVV10 single point of a slab in our DFT code, 5 runs (64 to 136 atoms): 35 to 144 s each on 16 vCPUs (AMD EPYC)."]}